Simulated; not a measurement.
{"formula": "NiZr4S8", "space_group": "C2/m", "property": "magnetic ground state among collinear orders", "method": {"name": "r²SCAN", "program": "dft", "known_error": "On metals of V to Ni other than oxides and halides in our tests, it told rightly whether a magnet has a net moment or is an antiferromagnet in 82 of 96, made strong magnets' net moments 14% too large on average, and gave moments to 13 of 22 that have no magnetic order. Its competing phases and elements may have used any of our builds. Put on one zero, their energies agreed within 0.13 meV per atom in nine of ten, but about one magnetic run in fifty ended in another state."}, "notes": ["The moments are spins alone, and a site's is that within a sphere whose radius is about 0.4 of its atom's shortest bond.", "Plain r²SCAN's moments in the antiferromagnetic metals that we tested were about right where the measured ones are large, but 1 to 2 μB too high where those are about 2 μB or less. Plain r²SCAN also gives moments, small or large, to many metals that have no magnetic order.", "Without a U, r²SCAN can turn an insulating sulfide or selenide with moments into a metal, as r²SCAN did GaV₄S₈ in our tests, though most such metals had no gap in HSE06 either."], "caution": "Some of these results are doubtful; see the notes after them.", "structure": {"cell": {"a": 11.616, "b": 7.273, "c": 8.539, "beta": 132.69}, "sites": [["Ni", "2a", 0, 0, 0], ["Zr", "4h", 0, 0.2526, 0.5], ["Zr", "4i", 0.2636, 0, 0.0021], ["S", "4i", 0.0355, 0, 0.3224], ["S", "4i", 0.4504, 0, 0.6608], ["S", "8j", 0.202, 0.2385, 0.1638]], "relaxed_in": "r²SCAN", "starting_structure": "a guess, made by putting other elements into another crystal's structure, and relaxing or resizing it with learned potentials"}, "values": {"magnetic_order": "antiferromagnetic", "kind_of_order_is_decided_in_this_method": true, "net_moment_μB_per_formula_unit": 0.0, "site_moments_μB": {"Ni": [0.85, -0.85]}, "list_of_orders": [{"order": "the ground state's order (spins opposed in all of the Ni–Ni pairs at 6.85 Å, all at 7.26 Å and none at 7.28 Å)", "energy_meV_per_magnetic_atom": -14.5}, {"order": "parallel spins", "energy_meV_per_magnetic_atom": 0}, {"order": "spins opposed in none of the Ni–Ni pairs at 6.85 Å, all at 7.26 Å and none at 7.28 Å", "energy_meV_per_magnetic_atom": 3.3}, {"order": "spins opposed in half of the Ni–Ni pairs at 6.85 Å, half at 7.26 Å and all at 7.28 Å", "energy_meV_per_magnetic_atom": 6.7}]}, "ground_state": {"method": "r²SCAN", "program": "dft", "energy_above_hull_meV_per_atom": 50}, "notes_on_the_results": {"notes": ["By their coarse meshes of k-points, the list's energies can be several meV off.", "Spins are opposed in all of the Ni–Ni pairs at 6.85 Å and in all at 7.25 Å. The spins form alternating (100) layers, 4.3 Å apart. With its spins parallel, the net moment is 0.35 μB per formula unit, which counts the spin outside the spheres too.", "This is the lowest state found from six collinear starts. The list's distances and energies, per Ni, are from rougher runs with fewer k-points, on the structure relaxed from parallel spins. With the two compared states relaxed and with the full k-points, this state lies 11.6 meV per Ni below parallel spins. The list leaves out further states, from +38 up."]}}